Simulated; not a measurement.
{"series": "Pairs of an interstitial H with a defect on a site of C in 4H-SiC, at the charge -1", "what_changes": "the partner", "about": "These values are gathered from the members' own records, and the series may have further members that aren't given here. A pair of members is compared in the methods that have both. The methods disagree on it if two put it in opposite orders, each by more than any stated margin, and it's otherwise too close to tell if one is within that margin. Signs are counted likewise. A percentage is null where the mean size is within the margin. Agreement between methods doesn't show that they're right.", "quantities": [{"quantity": "the relaxation volume with the Fermi level tied to the valence band's edge, in Å³", "methods_and_checks": ["Plane-wave PAW DFT, from supercells' stresses, with each method on its own lattice. Against measurements, and as a share of their mean size, HSE06 missed the volumes of 12 dopants in Si, Ge, GaAs and diamond by 20% on average, the pressure shifts of 16 levels in Si, Ge, GaAs and InP by 19%, and the traceless dipoles of 6 defects in Si and diamond by 26%, with every clear sign right. Most of those levels' shifts are largely the band's own. No other host was checked, and so no oxide or nitride."], "members": [{"member": "O on a site of C", "HSE06": 4.8, "DD-r²SCAN": 5.1, "r²SCAN": 5.2}, {"member": "Si on a site of C", "HSE06": 18.1, "DD-r²SCAN": 18.3, "r²SCAN": 18.5}], "agreement": {"margin": 0.7, "all methods": {"on_each_member's_sign": {"agree": 2, "disagree": 0}, "on_each_pair's_order": {"agree": 1, "disagree": 0}}, "DD-r²SCAN against HSE06": {"on_each_member's_sign": {"agree": 2, "disagree": 0}, "on_each_pair's_order": {"agree": 1, "disagree": 0}, "mean_difference": 0.25, "mean_absolute_difference_as_percent_of_the_mean_size": 2.2, "mean_absolute_difference_in_changes_between_members_as_percent_of_their_mean_size": 0.8}, "r²SCAN against HSE06": {"on_each_member's_sign": {"agree": 2, "disagree": 0}, "on_each_pair's_order": {"agree": 1, "disagree": 0}, "mean_difference": 0.4, "mean_absolute_difference_as_percent_of_the_mean_size": 3.5, "mean_absolute_difference_in_changes_between_members_as_percent_of_their_mean_size": 0.0}}}]}